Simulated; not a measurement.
{"series": "Core-level shifts of the host's atoms around an interstitial guest next to a vacancy of O in bixbyite Sc₂O₃", "what_changes": "the guest and the charge, and with them at times the shape or the kind of site", "about": "These values are gathered from the members' own records, and the series may have further members that aren't given here. A pair of members is compared in the methods that have both. The methods disagree on it if two put it in opposite orders, each by more than any stated margin, and it's otherwise too close to tell if one is within that margin. Signs are counted likewise. A percentage is null where the mean size is within the margin. Agreement between methods doesn't show that they're right.", "quantities": [{"quantity": "the Sc 2p shift of the defect's own Sc, or else of the one whose bonds it changes most, or if our count of bonds finds none, of the one within 5.5 Å that has the largest initial-state shift, against its own site in the perfect crystal (or, if it's on none, the mean of the sites), in eV", "methods_and_checks": ["Each is a ΔSCF shift in VASP, with a whole core hole, on r²SCAN's structure in a cell of 160 sites, and is positive for a higher binding energy. A small v is a vacancy. This method missed its lab check: r²SCAN's shifts of hosts' atoms were a mean 56% off those measured for the same bonds at surfaces, at interfaces and in films, mostly too large at charged defects and too small at neutral ones, and its shifts of guests were 89% off. That of Si–H in silicon had the wrong sign, and no metal's line was checked."], "members": [{"member": "v_O–H_i(+1)", "note": "The Sc is on or near a site of its own, 2.2 Å from the nearest part of the defect, and has 5 O at 2.04 to 2.14 Å and 1 H at 2.17 Å. The H fills the vacancy, so this is simply H on that site.", "r²SCAN": 0.26, "HSE06": 0.28, "PBEsol": 0.23}, {"member": "v_O–H_i(-1)", "note": "The Sc is on or near a site of its own, 2.0 Å from the nearest part of the defect, and has 1 H at 1.99 Å and 5 O at 2.08 to 2.26 Å.", "r²SCAN": -1.64, "HSE06": -1.97, "PBEsol": -1.45}], "agreement": {"margin": 0.1, "all methods": {"on_each_member's_sign": {"agree": 2, "disagree": 0}, "on_each_pair's_order": {"agree": 1, "disagree": 0}}, "HSE06 against r²SCAN": {"on_each_member's_sign": {"agree": 2, "disagree": 0}, "on_each_pair's_order": {"agree": 1, "disagree": 0}, "mean_difference": -0.155, "mean_absolute_difference_as_percent_of_the_mean_size": 18.4, "mean_absolute_difference_in_changes_between_members_as_percent_of_their_mean_size": 18.4}, "PBEsol against r²SCAN": {"on_each_member's_sign": {"agree": 2, "disagree": 0}, "on_each_pair's_order": {"agree": 1, "disagree": 0}, "mean_difference": 0.08, "mean_absolute_difference_as_percent_of_the_mean_size": 11.6, "mean_absolute_difference_in_changes_between_members_as_percent_of_their_mean_size": 11.6}}}, {"quantity": "the O 1s shift of any O that is bonded to H, or else of the defect's own O, or else of the one whose bonds it changes most, or if our count of bonds finds none, of the one within 5.5 Å that has the largest initial-state shift, against its own site in the perfect crystal (or, if it's on none, the mean of the sites), in eV", "methods_and_checks": ["Each is a ΔSCF shift in VASP, with a whole core hole, on r²SCAN's structure in a cell of 160 sites, and is positive for a higher binding energy. A small v is a vacancy. This method missed its lab check: r²SCAN's shifts of hosts' atoms were a mean 56% off those measured for the same bonds at surfaces, at interfaces and in films, mostly too large at charged defects and too small at neutral ones, and its shifts of guests were 89% off. That of Si–H in silicon had the wrong sign, and no metal's line was checked."], "members": [{"member": "v_O–H_i(+1)", "note": "The O is on or near a site of its own, 4.2 Å from the nearest part of the defect, and has 4 Sc at 2.02 to 2.18 Å. It was chosen for its initial-state shift. The H fills the vacancy, so this is simply H on that site.", "r²SCAN": 0.39, "HSE06": 0.4, "PBEsol": 0.38}, {"member": "v_O–H_i(-1)", "note": "The O is on or near a site of its own, 2.3 Å from the nearest part of the defect, and has 4 Sc at 2.02 to 2.12 Å. It was chosen for its initial-state shift.", "r²SCAN": -0.43, "HSE06": -0.45, "PBEsol": -0.38}], "agreement": {"margin": 0.1, "all methods": {"on_each_member's_sign": {"agree": 2, "disagree": 0}, "on_each_pair's_order": {"agree": 1, "disagree": 0}}, "HSE06 against r²SCAN": {"on_each_member's_sign": {"agree": 2, "disagree": 0}, "on_each_pair's_order": {"agree": 1, "disagree": 0}, "mean_difference": -0.005, "mean_absolute_difference_as_percent_of_the_mean_size": 3.7, "mean_absolute_difference_in_changes_between_members_as_percent_of_their_mean_size": 3.7}, "PBEsol against r²SCAN": {"on_each_member's_sign": {"agree": 2, "disagree": 0}, "on_each_pair's_order": {"agree": 1, "disagree": 0}, "mean_difference": 0.02, "mean_absolute_difference_as_percent_of_the_mean_size": 7.3, "mean_absolute_difference_in_changes_between_members_as_percent_of_their_mean_size": 7.3}}}]}